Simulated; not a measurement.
{"series": "Adsorption of H2S and the thiols, RSH, on Si(111), with one H on each top Si atom", "what_changes": "the group R", "about": "These values are gathered from the members' own records, and the series may have further members that aren't given here. A pair of members is compared in the methods that have both. The methods disagree on it if two put it in opposite orders, each by more than any stated margin, and it's otherwise too close to tell if one is within that margin. Signs are counted likewise. A percentage is null where the mean size is within the margin. Agreement between methods doesn't show that they're right.", "quantities": [{"quantity": "adsorption energy, in eV", "methods_and_checks": ["Plane-wave PAW DFT, with one adsorbate in a periodic slab's cell. A learned potential proposed the poses, r²SCAN+rVV10 relaxed the best, and the other functionals took its lowest structure, which they relaxed again on metals and left as it was elsewhere, so another form may be lower in them. Each value is for the lowest structure found in which the adsorbate stays whole, counted from the clean slab and the free adsorbate, and is negative for binding. A member that reacted in every start, or in effect in its lowest structure, is missing. Reactions weren't searched for and no barrier was calculated, so a member with no remark on a lower product may be only metastable too. Members can also differ in their cell, as each one's coverage shows, and unlike surfaces in their slab's thickness and in how fully they're ended."], "members": [{"member": "H2S", "note": "0.9 per nm²; no bond to the surface; its class is unchecked against measurements", "r²SCAN+rVV10": -0.12, "rev-vdW-DF2": -0.13, "RPBE-D3": -0.14, "HSE06-D3": -0.18, "ωB97M-V": -0.14}, {"member": "MeSH", "note": "0.9 per nm²; no bond to the surface; its class is unchecked against measurements", "r²SCAN+rVV10": -0.2, "rev-vdW-DF2": -0.21, "RPBE-D3": -0.21, "HSE06-D3": -0.28, "ωB97M-V": -0.24}, {"member": "EtSH", "note": "0.9 per nm²; no bond to the surface; its class is unchecked against measurements", "r²SCAN+rVV10": -0.25, "rev-vdW-DF2": -0.26, "RPBE-D3": -0.27, "HSE06-D3": -0.34, "ωB97M-V": -0.31}, {"member": "BuSH", "note": "0.9 per nm²; no bond to the surface; its class is unchecked against measurements", "r²SCAN+rVV10": -0.33, "rev-vdW-DF2": -0.35, "RPBE-D3": -0.36, "HSE06-D3": -0.45, "ωB97M-V": -0.42}], "agreement": {"margin": 0.05, "all methods": {"on_each_member's_sign": {"agree": 4, "disagree": 0}, "on_each_pair's_order": {"agree": 5, "disagree": 0, "too_close_to_tell": 1}}, "rev-vdW-DF2 against r²SCAN+rVV10": {"on_each_member's_sign": {"agree": 4, "disagree": 0}, "on_each_pair's_order": {"agree": 5, "disagree": 0, "too_close_to_tell": 1}, "mean_difference": -0.0125, "mean_absolute_difference_as_percent_of_the_mean_size": 5.6, "mean_absolute_difference_in_changes_between_members_as_percent_of_their_mean_size": 4.4}, "RPBE-D3 against r²SCAN+rVV10": {"on_each_member's_sign": {"agree": 4, "disagree": 0}, "on_each_pair's_order": {"agree": 5, "disagree": 0, "too_close_to_tell": 1}, "mean_difference": -0.02, "mean_absolute_difference_as_percent_of_the_mean_size": 8.9, "mean_absolute_difference_in_changes_between_members_as_percent_of_their_mean_size": 8.8}, "HSE06-D3 against r²SCAN+rVV10": {"on_each_member's_sign": {"agree": 4, "disagree": 0}, "on_each_pair's_order": {"agree": 5, "disagree": 0, "too_close_to_tell": 1}, "mean_difference": -0.0875, "mean_absolute_difference_as_percent_of_the_mean_size": 38.9, "mean_absolute_difference_in_changes_between_members_as_percent_of_their_mean_size": 27.9}, "ωB97M-V against r²SCAN+rVV10": {"on_each_member's_sign": {"agree": 4, "disagree": 0}, "on_each_pair's_order": {"agree": 5, "disagree": 0, "too_close_to_tell": 1}, "mean_difference": -0.0525, "mean_absolute_difference_as_percent_of_the_mean_size": 23.3, "mean_absolute_difference_in_changes_between_members_as_percent_of_their_mean_size": 33.8}}}]}